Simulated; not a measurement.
{"property": "how strain changes a point defect's energies", "host": "zinc-blende InP", "formula": "InP", "defect": "B on a site of In", "symbol": "B_In", "method": "Plane-wave PAW DFT, in a supercell of 256 sites with one k-point away from Γ, Gaussian smearing of 0.01 eV and no symmetry, at 0 K and without vibrations, dispersion or spin–orbit coupling. Each charge starts from its own lowest site, structure and spin, which a search of many sites, rebonded shapes and random moves had found in r²SCAN and HSE06, without strain and with an older build. HSE06 relaxed the atoms to 0.005 eV/Å without strain, and to 0.01 at each strain of the series. DD-r²SCAN and r²SCAN each moved the atoms again, without strain. Each method has its own lattice and elastic constants, and its cutoff's middle is 390 eV in HSE06, 450 eV in DD-r²SCAN and 450 eV in r²SCAN. DD-r²SCAN is a dielectric-dependent global hybrid on r²SCAN, whose 10.3% of exact exchange is the inverse of r²SCAN's optical permittivity. Each relaxed cell was searched for lower electronic states. A strained one starts from the unstrained structure and magnetic order, so another form may come lower under strain. Dipoles come from the stress less the perfect supercell's, averaged over the defect's own symmetry.", "known_error": "Against measurements, and as a share of their mean size, HSE06 missed the volumes of 12 dopants in Si, Ge, GaAs and diamond by 20% on average, the pressure shifts of 16 levels in Si, Ge, GaAs and InP by 19%, and the traceless dipoles of 6 defects in Si and diamond by 26%, with every clear sign right. Most of those levels' shifts are largely the band's own. No other host was checked, and so no oxide or nitride.", "definitions": "Strain and stress are positive in tension. The conventional cell's a lies along x and its b in the plane of x and y, and tensors are listed as xx, yy, zz, yz, xz and xy. The elastic dipole is minus the formation energy's slope in the strain, with the atoms' chemical potentials fixed. The relaxation volume is that energy's slope in the pressure, where 1 Å³ is 6.24 meV/GPa. It's the crystal's change of volume at a fixed number of sites. An atom's listed neighbours are only its nearest, and may leave out bonds that are over about a tenth longer. Under biaxial strain the crystal is a film on the named plane with a free face, and under uniaxial stress a bar along the named direction with free sides, both by linear elasticity.", "notes": [], "host_crystal": {"space_group": "F-43m", "a_b_c_Å": {"HSE06": [5.902, 5.902, 5.902], "DD-r²SCAN": [5.892, 5.892, 5.892], "r²SCAN": [5.907, 5.907, 5.907]}, "volume_per_atom_Å3": {"HSE06": 25.7, "DD-r²SCAN": 25.57, "r²SCAN": 25.76}, "bulk_modulus_GPa": {"HSE06": 69, "DD-r²SCAN": 71, "r²SCAN": 68}, "elastic_constants_in_HSE06_GPa": {"C11": 100, "C12": 54, "C44": 47}, "band_gap_eV": {"HSE06": 1.36, "DD-r²SCAN": 1.53, "r²SCAN": 1.03}, "gap_under_pressure_meV_per_GPa": {"HSE06": 88.5, "DD-r²SCAN": 87.7, "r²SCAN": 85.5}}, "states": [{"charge": 0, "net_spin_μB": 0, "structure_in_HSE06": {"point_group_within_0.04_Å": "-43m", "in_words": "One B has 4 P at 2.09 Å, and lies on a site of In, which in the perfect crystal has 4 neighbours at a mean 2.56 Å. The host's other largest moves are P by 0.47 Å, P by 0.47 Å, P by 0.47 Å and P by 0.47 Å.", "nearest_atoms_Å": ["B 0.00 0.00 0.00", "P -1.21 -1.21 -1.21", "P 1.21 1.21 -1.21", "P 1.21 -1.21 1.21", "P -1.21 1.21 1.21"]}, "Bader_charges_and_volumes_in_HSE06": "B +0.55 e and 8.6 Å³; the perfect host's In +0.99 e and 21.4 Å³; the perfect host's P -0.99 e and 30.0 Å³", "elastic_dipole_eV": {"HSE06": [-16.4, -16.4, -16.4, 0.0, 0.0, 0.0], "DD-r²SCAN": [-16.4, -16.4, -16.4, 0.0, 0.0, 0.0], "r²SCAN": [-15.9, -15.9, -15.9, 0.0, 0.0, 0.0]}, "relaxation_volume_Å3": {"HSE06": -38.0, "DD-r²SCAN": -36.9, "r²SCAN": -37.3}, "slopes_of_the_formation_energy": {"meV_per_%_of_biaxial_strain": {"(0 0 1)": {"HSE06": 153, "DD-r²SCAN": 149, "r²SCAN": 144}}, "meV_per_%_of_strain_under_uniaxial_stress": {"[1 1 0]": {"HSE06": 76, "DD-r²SCAN": 74, "r²SCAN": 72}}}}], "agreement_of_the_methods": "Each of the defect's volumes and slopes has 3 methods. Of the 3 that aren't close to zero, they agree on every sign, and their range is a median 5% of the largest size.", "series_in_HSE06": {"hydrostatic_pressure": {"volume_change_%": [-1.5, 0.0, 1.5], "pressure_GPa": [1.08, 0.0, -1.0], "band_gap_eV": [1.456, 1.364, 1.272], "charge_0": {"change_in_formation_energy_meV": [-252, 0, 241], "mean_distance_from_B_to_its_4_nearest_P_Å": [2.076, 2.088, 2.1]}}, "biaxial_strain_on_(0 0 1)": {"strain_%": [-2.0, -1.0, 0.0, 1.0, 2.0], "stress_GPa": [-2.05, -0.99, 0.0, 0.94, 1.82], "volume_change_per_unit_strain": 0.93, "band_gap_eV": [1.398, 1.384, 1.364, 1.24, 1.119], "charge_0": {"change_in_formation_energy_meV": [-308, -153, 0, 152, 302], "mean_distance_from_B_to_its_4_nearest_P_Å": [2.073, 2.08, 2.088, 2.095, 2.102]}}, "uniaxial_stress_along_[1 1 0]": {"strain_%": [-1.0, 0.0, 1.0], "stress_GPa": [-0.97, 0.0, 0.94], "volume_change_per_unit_strain": 0.46, "band_gap_eV": [1.339, 1.364, 1.302], "charge_0": {"change_in_formation_energy_meV": [-76, 0, 75], "mean_distance_from_B_to_its_4_nearest_P_Å": [2.084, 2.088, 2.091]}}}, "run_times": ["HSE06 relaxation and search for lower states of the perfect supercell, in the DFT code (256 atoms): 72 s on one H200.", "HSE06 relaxation and search for lower states, in the DFT code (256 atoms): 69 s on one H200.", "HSE06 relaxations and searches for lower states under strain of the perfect supercell, in the DFT code, 3 runs (256 atoms): 112 to 225 s each on one H200.", "HSE06 relaxations and searches for lower states under strain, in the DFT code (256 atoms): 476 s on one H200.", "DD-r²SCAN relaxation and search for lower states of the perfect supercell, in the DFT code (256 atoms): 83 s on one H200.", "DD-r²SCAN relaxation and search for lower states, in the DFT code (256 atoms): 83 s on one H200.", "r²SCAN relaxation and search for lower states of the perfect supercell, in the DFT code (256 atoms): 167 s on 32 vCPUs (AMD EPYC).", "r²SCAN relaxation and search for lower states, in the DFT code (256 atoms): 212 s on 32 vCPUs (AMD EPYC)."]}